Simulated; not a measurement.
{"material": "Fm-3m KI(110) on R-3m B₆As(10-11)", "family": "junctions of semiconductors and insulators", "design": {"substrate": "B6As", "film": "KI", "fit": 1}, "method": "One abrupt interface between two stoichiometric slabs in vacuum, at 0 K, with the film strained to the substrate. Indices are on the axes of each space group's standard setting. Each crystal was relaxed beforehand in r²SCAN+rVV10 in VASP. The learned potential PET-MAD ranked its faces and endings, and with D3 chose the arrangement, and but for magnetic metals and some other magnets set the film's thinning and inner displacements and each slab's far face, which DFT holds as they are. r²SCAN+rVV10 in our DFT code (PAW, 480 eV, dipole correction) relaxed up to 6 Å on each side of the interface, and the same atoms of each slab alone, for up to three pairs of endings. The values are those of the pair with the highest work of separation less the cost of its two cuts, which is the potential's less what the bare slabs gain in DFT. Band edges are those of the unstrained bulk crystals in HSE06, plus any spin–orbit shift from r²SCAN in VASP, lined up by the atoms' potentials in each slab's middle, and followed to the interface along any field there.", "check_against_measurements": {"summary": "The valence offsets were compared with published measurements on 103 pairs, whatever face was measured, and the conduction offsets on 40, many of them derived from measured gaps. They were 0.91 and 0.93 eV off (root mean square). Half of the valence offsets were within 0.38 eV, but 19 missed by over 1 eV, and the worst by 3.9 eV. Sorted afterwards, those with a face that is said to be made neutral by a partly filled plane, or with a warning of a field, did no better than predicting no change, and those with a gap of over 6 eV were about 1.2 eV off. The work and the dipole are unchecked. About a fifth of the library was added after this comparison: most of its magnets, ordered alloys and semimetals, every crystal of over 24 atoms, and those with Pr, Nd or a noble gas.", "properties": {"valence offset": {"bar": "missed, with a mean error in a change of 0.92 eV, against a bar of 0.35 and 1.76 for predicting no change", "least_change_taken_as_resolved": "0.95 eV"}, "conduction offset": {"bar": "missed, with a mean error in a change of 0.70 eV, against a bar of 0.35 and 1.42 for predicting no change", "least_change_taken_as_resolved": "0.95 eV"}}}, "known_limit": "Our DFT code often warns that a k-mesh, which is shifted off Γ, lacks the crystal's symmetry. For 107 bulk crystals with that warning, the HSE06 gaps were within 0.1 eV of VASP's. Its effect on the slabs is untested.", "warnings": ["Nothing tests how far the two crystals would react in time, or whether this interface could be grown. Other faces, endings or oxygen contents can give very different values."], "caution": "Some of these results are doubtful; see the notes after them.", "substrate": {"formula": "B6As", "space_group": "R-3m", "lattice_lengths_A": [6.13, 6.13, 11.879], "face": "(10-11)", "cells_in_the_ending": 1, "outer_planes_before_relaxing": "As, B₂ at 0.5 Å, B₂ at 1.1 Å, B₄ at 1.9 Å", "on_the_relaxed_bare_face": "each element's outermost atom lies at a depth of 0.0 Å for As and 0.8 Å for B", "hse06_gap_eV": 3.39, "r2scan_rvv10_gap_without_spin_orbit_coupling_eV": 2.84, "spin_orbit_coupling_included": true, "bare_ionisation_energy_eV": 7.12, "bare_electron_affinity_eV": 3.73}, "film": {"formula": "KI", "space_group": "Fm-3m", "lattice_lengths_A": [7.013, 7.013, 7.013], "face": "(110)", "cells_in_the_ending": 1, "outer_planes_before_relaxing": "KI, KI at 2.5 Å", "on_the_relaxed_bare_face": "each element's outermost atom lies at a depth of 0.0 Å for I and 0.1 Å for K", "note": "The lattice lengths are the unstrained crystal's, and the bare levels the strained film's.", "hse06_gap_eV": 4.71, "r2scan_rvv10_gap_without_spin_orbit_coupling_eV": 4.57, "spin_orbit_coupling_included": true, "bare_ionisation_energy_eV": 5.96, "bare_electron_affinity_eV": 1.25}, "fit": "3 cells of KI(110) on 4 of B₆As(10-11), with [1-1-2] along [10-1-2], in 106.3 Å² and 272 atoms; the film is strained by +1.0% and +0.9% in the plane and −0.6% along its normal", "values": {"valence_offset_eV": -0.69, "conduction_offset_eV": 0.63, "work_of_separation_J_per_m2": 0.55, "shortest_distance_across_A": 2.29, "interface_dipole_eV": -1.85, "alignment": "straddling (type I), with the lower conduction edge in B₆As and the higher valence edge in B₆As"}, "standard_errors": {}, "definitions": {"valence_offset_eV": "The film's valence edge less the substrate's.", "conduction_offset_eV": "The film's conduction edge less the substrate's.", "work_of_separation_J_per_m2": "The energy to part the interface into two relaxed slabs, with the film still strained.", "shortest_distance_across_A": "The shortest distance between an atom of the substrate and one of the film.", "interface_dipole_eV": "How far joining raises the film's levels against the substrate's, from where a common vacuum level puts them."}, "search": ["the learned potential PET-MAD, with D3's dispersion, relaxed 32 placings, and has a work of separation of 0.65 J/m² for this one", "B₆As ends, before relaxing and in one cell of its face, in As, B₂ at 0.5 Å, B₂ at 1.1 Å, B₄ at 1.9 Å", "KI ends, before relaxing and in one cell of its face, in KI, KI at 2.5 Å"], "other_endings": [], "bonding": "shortest distance across 2.29 Å (I–B, the film's atom first); contacts within 1.17 times their covalent radii and 0.7 Å of both atoms' shortest: I–B 1.9 per nm² at 2.29–2.30 Å, K–B 2.8 per nm² at 3.15–3.28 Å, K–As 2.8 per nm² at 3.17–3.49 Å", "structure": {"cell_A": [[7.084, 5.006, 0.0], [-7.076, 10.012, 0.0], [0.0, 0.0, 51.84]], "symbols": "As B B B B B B B B B B B B As As B B B B B B B B B B B B As As B B B B B B B B B B B B As As B B B B B B B B B B B B As As B B B B B B B B B B B B As As B B B B B B B B B B B B As As B B B B B B B B B B B B As As B B B B B B B B B B B B As As B B B B B B B B B B B B As As B B B B B B B B B B B B As As B B B B B B B B B B B B As As B B B B B B B B B B B B As As B B B B B B B B B B B B As As B B B B B B B B B B B B As As B B B B B B B B B B B B As As B B B B B B B B B B B B As K I K I K I K I K I K I K I K I K I K I K I K I K I K I K I K I K I K I K I K I K I K I K I K I", "substrate_atoms": 224, "positions_from_the_learned_potential_A": [[2.5, 9.27, 6.75], [-0.17, 7.39, 7.61], [-1.53, 6.42, 7.7], [-1.72, 8.09, 8.03], [-0.02, 5.69, 8.03], [0.95, 6.95, 8.9], [-0.21, 8.59, 8.9], [-2.64, 6.81, 8.98], [-1.54, 5.25, 8.98], [-0.04, 5.76, 9.8], [-1.66, 8.05, 9.8], [-0.1, 7.44, 10.26], [-1.55, 6.41, 10.48], [2.67, 9.39, 10.88], [0.89, 8.14, 11.84], [-1.96, 6.12, 12.2], [-3.43, 5.08, 12.45], [1.85, 6.75, 12.91], [-0.09, 9.5, 12.91], [-0.87, 5.73, 13.7], [-1.96, 7.28, 13.7], [0.88, 5.54, 13.85], [-1.56, 8.99, 13.85], [-0.06, 9.53, 14.64], [1.88, 6.78, 14.64], [-1.87, 6.19, 15.1], [-3.33, 5.15, 15.35], [0.9, 8.14, 15.71], [-0.88, 6.88, 16.69], [3.35, 9.87, 17.05], [1.88, 8.84, 17.3], [0.07, 5.5, 17.76], [-1.87, 8.25, 17.76], [-0.87, 9.48, 18.55], [1.58, 6.03, 18.55], [0.88, 9.29, 18.7], [1.98, 7.74, 18.7], [-1.83, 8.27, 19.49], [0.11, 5.52, 19.49], [3.44, 9.94, 19.94], [1.98, 8.9, 20.2], [-0.86, 6.9, 20.51], [-2.66, 5.62, 21.52], [1.63, 8.66, 21.95], [0.21, 7.65, 22.0], [0.11, 9.3, 22.58], [1.72, 7.01, 22.59], [2.62, 8.17, 23.64], [1.51, 9.75, 23.64], [-0.94, 8.04, 23.22], [0.18, 6.44, 23.22], [1.5, 6.79, 24.36], [-0.17, 9.17, 24.35], [1.3, 8.42, 24.78], [-0.18, 7.39, 24.66], [-1.86, 6.16, 25.5], [-2.81, 9.27, 6.75], [1.61, 12.39, 7.61], [0.25, 11.43, 7.7], [0.05, 13.09, 8.03], [1.75, 10.7, 8.03], [-4.36, 6.95, 8.9], [-5.52, 8.59, 8.9], [-0.87, 11.81, 8.98], [0.23, 10.25, 8.98], [1.73, 10.77, 9.8], [0.11, 13.05, 9.8], [1.67, 12.44, 10.26], [0.23, 11.42, 10.48], [-2.64, 9.39, 10.88], [-4.42, 8.14, 11.84], [-0.19, 11.13, 12.2], [-1.65, 10.09, 12.45], [-3.46, 6.75, 12.91], [-5.41, 9.5, 12.91], [0.91, 10.74, 13.7], [-0.19, 12.29, 13.7], [2.66, 10.55, 13.85], [0.21, 14.0, 13.85], [-5.37, 9.53, 14.64], [-3.43, 6.78, 14.64], [-0.09, 11.19, 15.1], [-1.56, 10.16, 15.35], [-4.41, 8.14, 15.71], [0.89, 11.89, 16.69], [-1.96, 9.87, 17.05], [-3.43, 8.84, 17.3], [1.85, 10.5, 17.76], [-0.09, 13.25, 17.76], [-6.18, 9.48, 18.55], [-3.74, 6.03, 18.55], [-4.43, 9.29, 18.7], [-3.33, 7.74, 18.7], [-0.06, 13.28, 19.49], [1.88, 10.53, 19.49], [-1.87, 9.94, 19.94], [-3.33, 8.9, 20.2], [0.91, 11.9, 20.57], [-0.86, 10.66, 21.51], [-3.82, 8.56, 21.84], [-5.25, 7.54, 22.24], [-5.29, 9.24, 22.63], [-3.66, 6.95, 22.61], [-2.63, 8.25, 23.15], [-3.72, 9.78, 23.16], [0.9, 13.11, 23.74], [2.07, 11.49, 23.72], [-3.34, 7.12, 24.35], [-5.02, 9.48, 24.37], [-3.35, 8.88, 24.63], [-4.81, 7.84, 24.83], [-1.67, 10.1, 25.49], [-1.04, 14.27, 6.75], [-3.7, 12.39, 7.61], [-5.07, 11.43, 7.7], [1.82, 3.08, 8.03], [-3.56, 10.7, 8.03], [-2.59, 11.96, 8.9], [3.33, 3.58, 8.9], [0.9, 1.8, 8.98], [-5.08, 10.25, 8.98], [-3.58, 10.77, 9.8], [1.88, 3.04, 9.8], [3.44, 2.43, 10.26], [1.99, 1.41, 10.48], [6.21, 4.39, 10.88], [-2.65, 13.14, 11.84], [-5.5, 11.13, 12.2], [-6.96, 10.09, 12.45], [-1.69, 11.76, 12.91], [3.44, 4.49, 12.91], [-4.4, 10.74, 13.7], [1.58, 2.28, 13.7], [-2.66, 10.55, 13.85], [1.98, 3.99, 13.85], [3.48, 4.52, 14.64], [-1.65, 11.78, 14.64], [-5.41, 11.19, 15.1], [-6.87, 10.16, 15.35], [-2.64, 13.15, 15.71], [-4.42, 11.89, 16.69], [-0.19, 14.88, 17.05], [-1.65, 13.84, 17.3], [-3.46, 10.5, 17.76], [1.67, 3.24, 17.76], [2.67, 4.48, 18.55], [-1.96, 11.04, 18.55], [4.42, 4.29, 18.7], [-1.56, 12.75, 18.7], [1.71, 3.27, 19.49], [-3.43, 10.53, 19.49], [-0.09, 14.95, 19.94], [-1.56, 13.91, 20.2], [2.67, 1.89, 20.51], [0.87, 0.62, 21.54], [5.17, 3.66, 21.99], [3.74, 2.65, 22.0], [3.63, 4.28, 22.63], [-1.83, 12.02, 22.61], [-0.95, 13.17, 23.67], [5.02, 4.73, 23.69], [2.59, 3.02, 23.23], [-3.37, 11.45, 23.22], [-2.07, 11.79, 24.35], [3.34, 4.12, 24.37], [4.81, 3.4, 24.98], [-3.76, 12.36, 24.66], [-5.41, 11.19, 25.5], [0.72, 4.26, 6.75], [5.14, 7.39, 7.61], [3.78, 6.42, 7.7], [3.59, 8.09, 8.03], [5.29, 5.69, 8.03], [-0.82, 1.94, 8.9], [-1.98, 3.58, 8.9], [2.67, 6.81, 8.98], [3.77, 5.25, 8.98], [5.27, 5.76, 9.8], [3.65, 8.05, 9.8], [5.21, 7.44, 10.26], [3.76, 6.41, 10.48], [0.9, 4.39, 10.88], [-0.88, 3.13, 11.84], [3.35, 6.12, 12.2], [1.88, 5.08, 12.45], [0.07, 1.75, 12.91], [-1.87, 4.49, 12.91], [4.44, 5.73, 13.7], [3.35, 7.28, 13.7], [6.19, 5.54, 13.85], [3.75, 8.99, 13.85], [-1.83, 4.52, 14.64], [0.11, 1.77, 14.64], [3.44, 6.19, 15.1], [1.98, 5.15, 15.35], [-0.87, 3.14, 15.71], [4.43, 6.88, 16.69], [1.58, 4.87, 17.05], [0.11, 3.83, 17.3], [5.38, 5.5, 17.76], [3.44, 8.25, 17.76], [-2.64, 4.48, 18.55], [-0.2, 1.02, 18.55], [-0.89, 4.29, 18.7], [0.21, 2.74, 18.7], [3.48, 8.27, 19.49], [5.42, 5.52, 19.49], [1.67, 4.93, 19.94], [0.21, 3.9, 20.2], [4.45, 6.9, 20.58], [2.68, 5.64, 21.51], [-0.28, 3.55, 21.83], [-1.72, 2.53, 22.26], [-1.74, 4.23, 22.61], [-0.14, 1.94, 22.65], [0.9, 3.23, 23.16], [-0.17, 4.77, 23.15], [4.46, 8.12, 23.72], [5.59, 6.5, 23.75], [0.17, 2.13, 24.38], [-1.47, 4.48, 24.33], [0.19, 3.9, 24.62], [-1.33, 2.85, 25.0], [1.86, 5.08, 25.48], [-2.26, 5.74, 44.98], [1.28, 10.76, 45.09], [1.29, 8.25, 42.7], [-2.26, 3.24, 42.65], [-2.26, 5.75, 40.19], [1.28, 10.75, 40.19], [1.28, 8.25, 37.73], [-2.26, 3.24, 37.73], [-2.26, 5.75, 35.26], [1.28, 10.75, 35.26], [1.28, 8.25, 32.8], [-2.26, 3.24, 32.8], [-2.31, 5.39, 30.06], [1.23, 10.72, 30.21], [0.69, 8.1, 27.75], [5.05, 7.67, 27.14], [-2.26, 10.75, 44.98], [-5.8, 10.76, 45.09], [-5.79, 8.25, 42.7], [-2.26, 8.25, 42.65], [-2.26, 10.75, 40.19], [-5.8, 10.75, 40.19], [-5.8, 8.25, 37.73], [-2.26, 8.25, 37.73], [-2.26, 10.75, 35.26], [-5.8, 10.75, 35.26], [-5.8, 8.25, 32.8], [-2.26, 8.25, 32.8], [-2.23, 10.82, 30.45], [-5.88, 10.8, 30.43], [-5.63, 8.59, 27.76], [-2.53, 8.22, 28.6], [4.82, 5.74, 44.98], [1.28, 5.75, 45.09], [1.28, 3.24, 42.7], [-2.25, 13.26, 42.65], [4.82, 5.75, 40.19], [1.28, 5.75, 40.19], [1.28, 3.24, 37.73], [-2.26, 13.25, 37.73], [4.82, 5.75, 35.26], [1.28, 5.75, 35.26], [1.28, 3.24, 32.8], [-2.26, 13.25, 32.8], [4.82, 5.71, 30.23], [1.33, 5.74, 30.33], [1.42, 3.19, 27.99], [-1.86, 13.63, 27.19]], "relaxed_positions_A": [[2.5, 9.27, 6.75], [-0.17, 7.39, 7.61], [-1.53, 6.42, 7.7], [-1.72, 8.09, 8.03], [-0.02, 5.69, 8.03], [0.95, 6.95, 8.9], [-0.21, 8.59, 8.9], [-2.64, 6.81, 8.98], [-1.54, 5.25, 8.98], [-0.04, 5.76, 9.8], [-1.66, 8.05, 9.8], [-0.1, 7.44, 10.26], [-1.55, 6.41, 10.48], [2.67, 9.39, 10.88], [0.89, 8.14, 11.84], [-1.96, 6.12, 12.2], [-3.43, 5.08, 12.45], [1.85, 6.75, 12.91], [-0.09, 9.5, 12.91], [-0.87, 5.73, 13.7], [-1.96, 7.28, 13.7], [0.88, 5.54, 13.85], [-1.56, 8.99, 13.85], [-0.06, 9.53, 14.64], [1.88, 6.78, 14.64], [-1.87, 6.19, 15.1], [-3.33, 5.15, 15.35], [0.9, 8.14, 15.71], [-0.88, 6.88, 16.69], [3.35, 9.87, 17.05], [1.88, 8.84, 17.3], [0.07, 5.5, 17.76], [-1.87, 8.25, 17.76], [-0.87, 9.48, 18.55], [1.58, 6.03, 18.55], [0.88, 9.29, 18.7], [1.98, 7.74, 18.7], [-1.83, 8.27, 19.49], [0.11, 5.52, 19.49], [3.44, 9.94, 19.94], [1.98, 8.9, 20.2], [-0.87, 6.89, 20.52], [-2.66, 5.61, 21.53], [1.62, 8.65, 21.95], [0.21, 7.65, 22.01], [0.09, 9.29, 22.6], [1.72, 7.0, 22.6], [2.63, 8.18, 23.62], [1.5, 9.75, 23.61], [-0.95, 8.04, 23.23], [0.18, 6.43, 23.23], [1.5, 6.77, 24.37], [-0.2, 9.17, 24.37], [1.25, 8.39, 24.71], [-0.21, 7.36, 24.68], [-1.86, 6.15, 25.55], [-2.81, 9.27, 6.75], [1.61, 12.39, 7.61], [0.25, 11.43, 7.7], [0.05, 13.09, 8.03], [1.75, 10.7, 8.03], [-4.36, 6.95, 8.9], [-5.52, 8.59, 8.9], [-0.87, 11.81, 8.98], [0.23, 10.25, 8.98], [1.73, 10.77, 9.8], [0.11, 13.05, 9.8], [1.67, 12.44, 10.26], [0.23, 11.42, 10.48], [-2.64, 9.39, 10.88], [-4.42, 8.14, 11.84], [-0.19, 11.13, 12.2], [-1.65, 10.09, 12.45], [-3.46, 6.75, 12.91], [-5.41, 9.5, 12.91], [0.91, 10.74, 13.7], [-0.19, 12.29, 13.7], [2.66, 10.55, 13.85], [0.21, 14.0, 13.85], [-5.37, 9.53, 14.64], [-3.43, 6.78, 14.64], [-0.09, 11.19, 15.1], [-1.56, 10.16, 15.35], [-4.41, 8.14, 15.71], [0.89, 11.89, 16.69], [-1.96, 9.87, 17.05], [-3.43, 8.84, 17.3], [1.85, 10.5, 17.76], [-0.09, 13.25, 17.76], [-6.18, 9.48, 18.55], [-3.74, 6.03, 18.55], [-4.43, 9.29, 18.7], [-3.33, 7.74, 18.7], [-0.06, 13.28, 19.49], [1.88, 10.53, 19.49], [-1.87, 9.94, 19.94], [-3.33, 8.9, 20.2], [0.9, 11.89, 20.58], [-0.87, 10.66, 21.53], [-3.83, 8.56, 21.85], [-5.26, 7.54, 22.24], [-5.29, 9.25, 22.63], [-3.65, 6.95, 22.62], [-2.64, 8.26, 23.16], [-3.72, 9.78, 23.17], [0.88, 13.12, 23.72], [2.06, 11.48, 23.71], [-3.31, 7.11, 24.38], [-5.02, 9.5, 24.38], [-3.32, 8.91, 24.66], [-4.77, 7.87, 24.75], [-1.67, 10.1, 25.54], [-1.04, 14.27, 6.75], [-3.7, 12.39, 7.61], [-5.07, 11.43, 7.7], [1.82, 3.08, 8.03], [-3.56, 10.7, 8.03], [-2.59, 11.96, 8.9], [3.33, 3.58, 8.9], [0.9, 1.8, 8.98], [-5.08, 10.25, 8.98], [-3.58, 10.77, 9.8], [1.88, 3.04, 9.8], [3.44, 2.43, 10.26], [1.99, 1.41, 10.48], [6.21, 4.39, 10.88], [-2.65, 13.14, 11.84], [-5.5, 11.13, 12.2], [-6.96, 10.09, 12.45], [-1.69, 11.76, 12.91], [3.44, 4.49, 12.91], [-4.4, 10.74, 13.7], [1.58, 2.28, 13.7], [-2.66, 10.55, 13.85], [1.98, 3.99, 13.85], [3.48, 4.52, 14.64], [-1.65, 11.78, 14.64], [-5.41, 11.19, 15.1], [-6.87, 10.16, 15.35], [-2.64, 13.15, 15.71], [-4.42, 11.89, 16.69], [-0.19, 14.88, 17.05], [-1.65, 13.84, 17.3], [-3.46, 10.5, 17.76], [1.67, 3.24, 17.76], [2.67, 4.48, 18.55], [-1.96, 11.04, 18.55], [4.42, 4.29, 18.7], [-1.56, 12.75, 18.7], [1.71, 3.27, 19.49], [-3.43, 10.53, 19.49], [-0.09, 14.95, 19.94], [-1.56, 13.91, 20.2], [2.67, 1.89, 20.52], [0.86, 0.62, 21.54], [5.15, 3.65, 21.98], [3.73, 2.65, 22.01], [3.63, 4.27, 22.64], [-1.84, 12.01, 22.63], [-0.96, 13.17, 23.68], [5.02, 4.74, 23.7], [2.58, 3.01, 23.25], [-3.38, 11.46, 23.24], [-2.07, 11.79, 24.38], [3.34, 4.12, 24.39], [4.82, 3.41, 24.99], [-3.76, 12.36, 24.69], [-5.43, 11.18, 25.54], [0.72, 4.26, 6.75], [5.14, 7.39, 7.61], [3.78, 6.42, 7.7], [3.59, 8.09, 8.03], [5.29, 5.69, 8.03], [-0.82, 1.94, 8.9], [-1.98, 3.58, 8.9], [2.67, 6.81, 8.98], [3.77, 5.25, 8.98], [5.27, 5.76, 9.8], [3.65, 8.05, 9.8], [5.21, 7.44, 10.26], [3.76, 6.41, 10.48], [0.9, 4.39, 10.88], [-0.88, 3.13, 11.84], [3.35, 6.12, 12.2], [1.88, 5.08, 12.45], [0.07, 1.75, 12.91], [-1.87, 4.49, 12.91], [4.44, 5.73, 13.7], [3.35, 7.28, 13.7], [6.19, 5.54, 13.85], [3.75, 8.99, 13.85], [-1.83, 4.52, 14.64], [0.11, 1.77, 14.64], [3.44, 6.19, 15.1], [1.98, 5.15, 15.35], [-0.87, 3.14, 15.71], [4.43, 6.88, 16.69], [1.58, 4.87, 17.05], [0.11, 3.83, 17.3], [5.38, 5.5, 17.76], [3.44, 8.25, 17.76], [-2.64, 4.48, 18.55], [-0.2, 1.02, 18.55], [-0.89, 4.29, 18.7], [0.21, 2.74, 18.7], [3.48, 8.27, 19.49], [5.42, 5.52, 19.49], [1.67, 4.93, 19.94], [0.21, 3.9, 20.2], [4.44, 6.89, 20.59], [2.68, 5.64, 21.53], [-0.28, 3.54, 21.84], [-1.72, 2.53, 22.26], [-1.73, 4.23, 22.62], [-0.14, 1.95, 22.65], [0.89, 3.24, 23.18], [-0.17, 4.76, 23.16], [4.46, 8.12, 23.72], [5.57, 6.5, 23.76], [0.17, 2.12, 24.4], [-1.48, 4.48, 24.35], [0.19, 3.9, 24.66], [-1.34, 2.85, 25.01], [1.87, 5.08, 25.53], [-2.25, 5.71, 44.97], [1.29, 10.72, 45.08], [1.29, 8.21, 42.69], [-2.25, 3.21, 42.64], [-2.25, 5.71, 40.18], [1.29, 10.71, 40.18], [1.29, 8.21, 37.72], [-2.25, 3.2, 37.72], [-2.25, 5.71, 35.26], [1.29, 10.71, 35.26], [1.29, 8.21, 32.79], [-2.25, 3.2, 32.79], [-2.31, 5.45, 30.26], [1.25, 10.65, 30.16], [0.68, 7.96, 27.78], [5.01, 7.69, 27.18], [-2.25, 10.71, 44.97], [-5.79, 10.72, 45.08], [-5.79, 8.21, 42.69], [-2.25, 8.21, 42.64], [-2.25, 10.71, 40.18], [-5.79, 10.71, 40.18], [-5.79, 8.21, 37.72], [-2.25, 8.21, 37.72], [-2.25, 10.71, 35.26], [-5.79, 10.71, 35.26], [-5.79, 8.21, 32.79], [-2.25, 8.21, 32.79], [-2.21, 10.88, 30.34], [-5.87, 10.77, 30.43], [-5.64, 8.53, 27.81], [-2.54, 8.19, 28.62], [4.83, 5.71, 44.97], [1.29, 5.71, 45.08], [1.29, 3.21, 42.69], [-2.25, 13.22, 42.64], [4.83, 5.71, 40.18], [1.29, 5.71, 40.18], [1.29, 3.2, 37.72], [-2.25, 13.22, 37.72], [4.83, 5.71, 35.26], [1.29, 5.71, 35.26], [1.29, 3.2, 32.79], [-2.25, 13.22, 32.79], [4.82, 5.72, 30.23], [1.32, 5.69, 30.35], [1.39, 3.18, 28.02], [-1.85, 13.65, 27.23]], "largest_force_eV_per_A": 0.032}, "notes_on_the_results": {"warnings": ["Alone, the slab of B₆As has states deep in its gap, as a face that isn't fully reconstructed does. Its bare levels, the dipole and the work may therefore be far from a real surface's, and so may the line-up where the crystals hardly bond.", "The joined cell has next to no gap in r²SCAN, so the offsets depend on how the states there are filled."]}, "run_times": ["structure search with the learned potential PET-MAD and D3 (272 atoms): 744 s on 16 vCPUs (AMD EPYC).", "r²SCAN+rVV10 potentials and edges of a bulk crystal in our DFT code, 2 runs (2 to 14 atoms): 4 to 6 s each on 16 vCPUs (AMD EPYC).", "HSE06 band edges of a bulk crystal in our DFT code, 2 runs (2 to 14 atoms): 7 s each on 16 vCPUs (AMD EPYC).", "r²SCAN+rVV10 relaxation of a slab in our DFT code, 3 runs (48 to 272 atoms): 36 to 2,793 s each on 16 vCPUs (Intel Xeon).", "r²SCAN+rVV10 single point of a slab in our DFT code, 3 runs (48 to 272 atoms): 52 to 632 s each on 16 vCPUs (Intel Xeon)."]}